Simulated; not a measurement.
{"formula": "MgRh3Ga2", "space_group": "P6/mmm", "property": "orbital make-up of the electronic states", "method": {"name": "r²SCAN, with Löwdin's projections of the states", "program": "our DFT code", "known_error": "In our tests on 61 crystals, our DFT code and VASP agreed within 0.05 eV on a centre and 1 point on a share nine times in ten, but another choice of orbitals often changes a share by 10 to 60% of itself, and typically moves a centre by 0.1 eV, or by 0.3 for an early metal's d and 0.7 for a metal's p."}, "notes": ["Our DFT code projects the states on free atoms' orbitals, made orthogonal by Löwdin's method, and our own script averages over energy, so counts and shares are approximate.", "A shell's centre is the mean energy of the middle 80% of its filled states, over all its element's atoms, and its marks are the means around their 10% and 90% points. Its count includes its share of the bonds, so a formally empty shell has one too.", "Energies are from the Fermi level, and states are counted down to −12 eV, or −17 for Ga 4s and Ga 4p. A shell may have gaps between its marks, so its centre is a mean and needn't be a level. Weight in a distant band can pull a mark far out, and the centre too.", "Densities of states are of both spins, and are converged to about 5%, except beside narrow peaks and in dips. Those at the Fermi level are averaged over about 0.1 eV, so beside a steep edge they take in its tail.", "The rest of the states lies in shells that aren't named, such as most elements' outer s, or in no orbital, as between the atoms. Most metals' empty p shells aren't projected on, so their neighbours' counts and shares take in part of that weight."], "values": {"filled_shells": {"Rh 4d": {"electrons_per_atom": 8.4, "centre_eV": -2.18, "lower_mark_eV": -4.4, "upper_mark_eV": -0.6}, "Ga 4s": {"electrons_per_atom": 1.2, "centre_eV": -6.88, "lower_mark_eV": -8.8, "upper_mark_eV": -2.3}, "Ga 4p": {"electrons_per_atom": 2.2, "centre_eV": -3.43, "lower_mark_eV": -6.2, "upper_mark_eV": -0.9}}, "states_at_the_fermi_level_per_eV_per_atom": 0.58, "mean_states_per_eV_per_atom_in_ranges_from_the_fermi_level": {"−1.5 to 0 eV": 1.16, "−0.3 to 0 eV": 0.7, "0 to 0.3 eV": 0.48, "0 to 1.5 eV": 0.34}, "shares_at_the_fermi_level_percent": {"Rh 4d": 71, "Ga 4p": 17, "Ga 4s": 4, "the rest": 8}, "states_at_the_fermi_level_per_eV_per_atom_of_its_element": {"Rh 4d": 0.81, "Ga 4s": 0.073, "Ga 4p": 0.29}}, "structure": {"cell": {"a": 5.497, "c": 3.777}, "sites": [["Mg", "1a", 0, 0, 0], ["Rh", "3g", 0.5, 0, 0.5], ["Ga", "2c", "1/3", "2/3", 0]], "relaxed_in": "r²SCAN", "starting_structure": "a guess, made by putting other elements into a known structure and scaling its cell"}, "ground_state": {"method": "r²SCAN", "program": "our DFT code", "energy_above_hull_meV_per_atom": 387, "magnetic_order": "none"}, "notes_on_the_results": {"notes": ["Within 1.5 eV of the Fermi level the density of states, per eV and atom and averaged over about 0.1 eV, is highest (1.63) at −0.85 eV. Within 1.5 eV of the Fermi level it is lowest (0.20) at +1.30 eV.", "The remaining notes are on the crystal's structure and ground state.", "The crystal lies 387 meV per atom above another structure of this formula, one built by analogy with a form of TmRh₃Ga₂, in space group P-3m1."]}, "run_times": {"this_property": ["Our DFT code, r²SCAN single point with density of states (6 atoms, 640 k-points, 3,332-point k-mesh for the density of states): 26 s on 4 vCPUs (Intel Xeon)."]}}